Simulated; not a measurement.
{"series": "Adsorption of the hydrides of C, N, O and F on Ru(0001), with a full layer of H in fcc hollows, beyond DFT", "what_changes": "the element", "about": "These values are gathered from the members' own records, and the series may have further members that aren't given here. A pair of members is compared in the methods that have both. The methods disagree on it if two put it in opposite orders, each by more than any stated margin, and it's otherwise too close to tell if one is within that margin. Signs are counted likewise. A percentage is null where the mean size is within the margin. Agreement between methods doesn't show that they're right.", "quantities": [{"quantity": "adsorption energy, in eV", "methods_and_checks": ["Plane-wave PAW DFT, with one adsorbate in a periodic slab's cell. A learned potential proposed the poses, r²SCAN+rVV10 relaxed the best, and the other functionals took its lowest structure, which they relaxed again on metals and left as it was elsewhere, so another form may be lower in them. Each value is for the lowest structure found in which the adsorbate stays whole, counted from the clean slab and the free adsorbate, and is negative for binding. A member that reacted in every start, or in effect in its lowest structure, is missing. Reactions weren't searched for and no barrier was calculated, so a member with no remark on a lower product may be only metastable too. Members can also differ in their cell, as each one's coverage shows, and unlike surfaces in their slab's thickness and in how fully they're ended. The methods beyond DFT are single points on r²SCAN+rVV10's structures. The RPA takes the whole slab and PBEsol's orbitals, and rSE adds renormalised single excitations. A CCSD(T)-corrected value is RPA+rSE's on the slab, or failing that r²SCAN+rVV10's, plus CCSD(T)'s difference from it on a capped cluster."], "members": [{"member": "NH3", "note": "1.0 per nm²; N bonded to the surface's Ru at 2.35 Å; in r²SCAN+rVV10 its class is unchecked against measurements; in RPA its class is unchecked against measurements", "RPA": -0.2, "r²SCAN+rVV10": -0.4, "rev-vdW-DF2": -0.33, "vdW-DF2": -0.21, "RPBE": -0.02}, {"member": "H2O", "note": "1.0 per nm²; no bond to the surface; in r²SCAN+rVV10 its class is unchecked against measurements; in RPA its class is unchecked against measurements", "RPA": -0.05, "r²SCAN+rVV10": -0.18, "rev-vdW-DF2": -0.13, "vdW-DF2": -0.13}, {"member": "HF", "note": "1.0 per nm²; no bond to the surface; in r²SCAN+rVV10 its class is unchecked against measurements; in RPA its class is unchecked against measurements", "RPA": -0.06, "r²SCAN+rVV10": -0.17, "rev-vdW-DF2": -0.13, "vdW-DF2": -0.13}], "agreement": {"margin": 0.05, "all methods": {"on_each_member's_sign": {"agree": 1, "disagree": 0, "too_close_to_tell": 2}, "on_each_pair's_order": {"agree": 2, "disagree": 0, "too_close_to_tell": 1}}, "r²SCAN+rVV10 against RPA": {"on_each_member's_sign": {"agree": 2, "disagree": 0, "too_close_to_tell": 1}, "on_each_pair's_order": {"agree": 2, "disagree": 0, "too_close_to_tell": 1}, "mean_difference": -0.147, "mean_absolute_difference_as_percent_of_the_mean_size": 141.9, "mean_absolute_difference_in_changes_between_members_as_percent_of_their_mean_size": 60.0}, "rev-vdW-DF2 against RPA": {"on_each_member's_sign": {"agree": 2, "disagree": 0, "too_close_to_tell": 1}, "on_each_pair's_order": {"agree": 2, "disagree": 0, "too_close_to_tell": 1}, "mean_difference": -0.0933, "mean_absolute_difference_as_percent_of_the_mean_size": 90.3, "mean_absolute_difference_in_changes_between_members_as_percent_of_their_mean_size": 40.0}, "vdW-DF2 against RPA": {"on_each_member's_sign": {"agree": 2, "disagree": 0, "too_close_to_tell": 1}, "on_each_pair's_order": {"agree": 2, "disagree": 0, "too_close_to_tell": 1}, "mean_difference": -0.0533, "mean_absolute_difference_as_percent_of_the_mean_size": 51.6, "mean_absolute_difference_in_changes_between_members_as_percent_of_their_mean_size": 46.7}}}]}